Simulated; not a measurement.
{"material": "Pnma NiSi(001) on Pnnm FeP₂(010)", "family": "metals on semiconductors and insulators", "design": {"substrate": "FeP2", "film": "NiSi", "fit": 1}, "method": "One abrupt interface between two stoichiometric slabs in vacuum, at 0 K, with the film strained to the substrate. Indices are on the axes of each space group's standard setting. Each crystal was relaxed beforehand in r²SCAN+rVV10 in VASP. The learned potential PET-MAD ranked its faces and endings, and with D3 chose the arrangement, and but for magnetic metals and some other magnets set the film's thinning and inner displacements and each slab's far face, which DFT holds as they are. r²SCAN+rVV10 in our DFT code (PAW, 480 eV, dipole correction) relaxed up to 6 Å on each side of the interface, and the same atoms of each slab alone, for up to three pairs of endings. The values are those of the pair with the highest work of separation less the cost of its two cuts, which is the potential's less what the bare slabs gain in DFT. Band edges are those of the unstrained bulk crystals in HSE06, plus any spin–orbit shift from r²SCAN in VASP, lined up by the atoms' potentials in each slab's middle, and followed to the interface along any field there.", "check_against_measurements": {"summary": "The barriers were compared with published measurements on 249 pairs, whatever face was measured and with a pair's two barriers related by its measured gap, and were 0.45 eV off for electrons and 0.53 for holes (root mean square), with the largest misses on wide gaps. Their differences between two substrates under one metal beat predicting none, though for electrons only narrowly without the gaps of over 5 eV, but those between two metals on one substrate didn't: they were 0.44 eV off against 0.38, though 70% of those measured at 0.2 eV or more had the right sign. The works were compared with those of 62 pairs, mostly from liquid drops on ceramics or glass and then raised by 28% (the median by which the solid metals' calculated surface energies exceed their liquids' measured surface tensions), and were 0.76 J/m² too high on average, most of all on nitrides, SiC and diamond, and their differences were worse than predicting none (1.04 against 0.54 J/m²). The dipole is unchecked. Where two metals' barriers were calculated to differ by 0.65 eV or more, the measured difference was typically a third of that, so a ranking of metals is the calculation's, and may not hold in real contacts. The 25 electron barriers that were calculated at 0.6 eV or less, with 1.5 eV or more for holes, were 0.5 eV too low on average. About a fifth of the library was added after this comparison: most of its magnets, ordered alloys and semimetals, every crystal of over 24 atoms, and those with Pr, Nd or a noble gas. Eleven electron barriers with those metals, seven of them Cr's, were then 0.77 eV off, or 0.43 without Cr on BN, which was 2.2 eV too low. Three more were stopped unfinished.", "properties": {"electron barrier": {"bar": "missed, with an error in a change of substrate of 0.63 eV, against a bar of 0.40 and 1.31 for predicting no change", "least_change_taken_as_resolved": "0.65 eV"}, "hole barrier": {"bar": "missed, with an error in a change of substrate of 0.80 eV, against a bar of 0.40 and 1.71 for predicting no change", "least_change_taken_as_resolved": "0.8 eV"}}, "failed": {"a barrier's change between two metals on one substrate": "an error of 0.44 eV, against a bar of 0.40 and 0.38 for predicting no change", "work of separation": "an error in a change of 1.04 J/m², against a bar of 0.45 and 0.54 for predicting no change"}}, "known_limit": "Against measurements of liquid metals on crystals with a gap, this method's works of separation did worse than predicting no change. They are those of ideal, clean faces, and can be many times the measured ones, above all on diamond, SiC and nitrides.", "warnings": ["Nothing tests how far the two crystals would react in time, or whether this interface could be grown. Other faces, endings or oxygen contents can give very different values."], "caution": "Some of these results are doubtful; see the notes after them.", "substrate": {"formula": "FeP2", "space_group": "Pnnm", "lattice_lengths_A": [4.918, 5.621, 2.711], "face": "(010)", "cells_in_the_ending": 1, "outer_planes_before_relaxing": "P, Fe at 0.7 Å, P at 1.5 Å, P at 2.8 Å", "on_the_relaxed_bare_face": "each element's outermost atom lies at a depth of 0.0 Å for P and 0.9 Å for Fe", "hse06_gap_eV": 1.61, "r2scan_rvv10_gap_without_spin_orbit_coupling_eV": 0.68, "spin_orbit_coupling_included": false, "bare_ionisation_energy_eV": 6.49, "bare_electron_affinity_eV": 4.88}, "film": {"formula": "NiSi", "space_group": "Pnma", "lattice_lengths_A": [5.109, 3.329, 5.567], "face": "(001)", "cells_in_the_ending": 1, "outer_planes_before_relaxing": "Si, Ni at 0.6 Å, Ni at 1.3 Å, Si at 1.9 Å", "on_the_relaxed_bare_face": "each element's outermost atom lies at a depth of 0.0 Å for Si and 0.7 Å for Ni", "note": "The lattice lengths are the unstrained crystal's, and the bare levels the strained film's.", "bare_work_function_eV": 4.57}, "fit": "4 cells of NiSi(001) on 5 of FeP₂(010), with [100] along [100], in 66.7 Å² and 200 atoms; the film is strained by +1.8% and −3.7% in the plane and +0.8% along its normal", "values": {"electron_barrier_eV": 0.31, "hole_barrier_eV": 1.3, "work_of_separation_J_per_m2": 2.74, "shortest_distance_across_A": 2.27, "interface_dipole_eV": -0.61}, "standard_errors": {"electron_barrier_eV": 0.2, "hole_barrier_eV": 0.2, "interface_dipole_eV": 0.2}, "definitions": {"electron_barrier_eV": "The substrate's conduction edge less the Fermi level.", "hole_barrier_eV": "The Fermi level less the substrate's valence edge.", "work_of_separation_J_per_m2": "The energy to part the interface into two relaxed slabs, with the film still strained.", "shortest_distance_across_A": "The shortest distance between an atom of the substrate and one of the film.", "interface_dipole_eV": "How far joining raises the film's levels against the substrate's, from where a common vacuum level puts them.", "standard_errors": "Rough allowances for tied endings, a field in a slab, charge in r²SCAN's bands or a semimetal's gap on the k-mesh. They aren't statistical, and leave out the method's own error."}, "search": ["the learned potential PET-MAD, with D3's dispersion, relaxed 32 placings, and has a work of separation of 3.27 J/m² for this one", "FeP₂ ends, before relaxing and in one cell of its face, in P, Fe at 0.7 Å, P at 1.5 Å, P at 2.8 Å", "NiSi ends, before relaxing and in one cell of its face, in Si, Ni at 0.6 Å, Ni at 1.3 Å, Si at 1.9 Å"], "other_endings": [], "bonding": "shortest distance across 2.27 Å (Ni–P, the film's atom first); contacts within 1.17 times their covalent radii and 0.7 Å of both atoms' shortest: Ni–P 12.0 per nm² at 2.27–2.49 Å, Si–Fe 7.5 per nm² at 2.31–2.56 Å, Si–P 4.5 per nm² at 2.34–2.50 Å, Ni–Fe 9.0 per nm² at 2.62–2.82 Å", "structure": {"cell_A": [[0.0, 4.918, 0.0], [-13.554, 0.0, 0.0], [0.0, 0.0, 48.0]], "symbols": "P Fe P P Fe P P Fe P P Fe P P Fe P P Fe P P Fe P P Fe P P Fe P P Fe P P Fe P P Fe P P Fe P P Fe P P Fe P P Fe P P Fe P P Fe P P Fe P P Fe P P Fe P P Fe P P Fe P P Fe P P Fe P P Fe P P Fe P P Fe P P Fe P P Fe P P Fe P P Fe P P Fe P P Fe P P Fe P P Fe P P Fe P P Fe P P Fe P P Fe P Si Ni Ni Si Si Ni Ni Si Si Ni Ni Si Si Ni Ni Si Si Ni Ni Si Si Ni Ni Si Si Ni Ni Si Si Ni Ni Si Si Ni Ni Si Si Ni Ni Si Si Ni Ni Si Si Ni Ni Si Si Ni Ni Si Si Ni Ni Si Si Ni Ni Si Si Ni Ni Si Si Ni Ni Si Si Ni Ni Si Si Ni Ni Si Si Ni Ni Si", "substrate_atoms": 120, "positions_from_the_learned_potential_A": [[-10.84, 4.11, 6.54], [-9.49, 2.54, 7.38], [-10.84, 0.9, 7.99], [-9.49, 3.31, 9.36], [-10.84, 0.01, 10.08], [-9.49, 1.61, 10.81], [-10.84, 4.08, 12.13], [-9.49, 2.46, 12.87], [-10.84, 0.84, 13.6], [-9.49, 3.3, 14.94], [-10.84, 0.0, 15.68], [-9.49, 1.62, 16.41], [-10.84, 4.08, 17.75], [-9.49, 2.46, 18.49], [-10.84, 0.84, 19.22], [-9.49, 3.3, 20.56], [-10.84, 0.0, 21.3], [-9.49, 1.62, 22.03], [-10.86, 4.07, 23.32], [-9.49, 2.47, 24.03], [-10.85, 0.83, 24.76], [-9.49, 3.4, 25.95], [-10.79, 0.03, 26.81], [-9.49, 1.74, 27.34], [-8.13, 4.11, 6.54], [-6.78, 2.54, 7.38], [-8.13, 0.9, 7.99], [-6.78, 3.31, 9.36], [-8.13, 0.01, 10.08], [-6.78, 1.61, 10.81], [-8.13, 4.08, 12.13], [-6.78, 2.46, 12.87], [-8.13, 0.84, 13.6], [-6.78, 3.3, 14.94], [-8.13, 0.0, 15.68], [-6.78, 1.62, 16.41], [-8.13, 4.08, 17.75], [-6.78, 2.46, 18.49], [-8.13, 0.84, 19.22], [-6.78, 3.3, 20.56], [-8.13, 0.0, 21.3], [-6.78, 1.62, 22.03], [-8.12, 4.07, 23.32], [-6.78, 2.46, 24.1], [-8.13, 0.83, 24.76], [-6.84, 3.34, 26.14], [-8.19, 0.03, 26.81], [-6.95, 1.62, 27.65], [-5.42, 4.11, 6.54], [-4.07, 2.54, 7.38], [-5.42, 0.9, 7.99], [-4.07, 3.31, 9.36], [-5.42, 0.01, 10.08], [-4.07, 1.61, 10.81], [-5.42, 4.08, 12.13], [-4.07, 2.46, 12.87], [-5.42, 0.84, 13.6], [-4.07, 3.3, 14.94], [-5.42, 0.0, 15.68], [-4.07, 1.62, 16.41], [-5.42, 4.08, 17.75], [-4.07, 2.46, 18.49], [-5.42, 0.84, 19.22], [-4.07, 3.3, 20.56], [-5.42, 0.0, 21.3], [-4.07, 1.62, 22.03], [-5.41, 4.08, 23.38], [-4.07, 2.46, 24.15], [-5.44, 0.83, 24.85], [-4.11, 3.35, 26.19], [-5.51, 0.0, 26.94], [-4.14, 1.61, 27.7], [-2.71, 4.11, 6.54], [-1.36, 2.54, 7.38], [-2.71, 0.9, 7.99], [-1.36, 3.31, 9.36], [-2.71, 0.01, 10.08], [-1.35, 1.61, 10.81], [-2.71, 4.08, 12.13], [-1.36, 2.46, 12.87], [-2.71, 0.84, 13.6], [-1.36, 3.3, 14.94], [-2.71, 0.0, 15.68], [-1.36, 1.62, 16.41], [-2.71, 4.08, 17.75], [-1.36, 2.46, 18.49], [-2.71, 0.84, 19.22], [-1.36, 3.3, 20.56], [-2.71, 0.0, 21.3], [-1.36, 1.62, 22.03], [-2.71, 4.08, 23.4], [-1.36, 2.46, 24.15], [-2.71, 0.83, 24.88], [-1.31, 3.35, 26.19], [-2.71, 4.91, 27.0], [-1.28, 1.61, 27.69], [-13.55, 4.11, 6.54], [-12.2, 2.54, 7.38], [-13.55, 0.9, 7.99], [-12.2, 3.31, 9.36], [-13.55, 0.01, 10.08], [-12.2, 1.61, 10.81], [0.0, 4.08, 12.13], [-12.2, 2.46, 12.87], [0.0, 0.84, 13.6], [-12.2, 3.3, 14.94], [0.0, 0.0, 15.68], [-12.2, 1.62, 16.41], [0.0, 4.08, 17.75], [-12.2, 2.46, 18.49], [0.0, 0.84, 19.22], [-12.2, 3.3, 20.56], [0.0, 0.0, 21.3], [-12.2, 1.62, 22.03], [-0.01, 4.08, 23.38], [-12.2, 2.46, 24.1], [-13.54, 0.83, 24.84], [-12.14, 3.34, 26.14], [-13.47, 0.01, 26.94], [-12.03, 1.62, 27.65], [-2.71, 0.91, 41.46], [-1.02, 2.35, 41.07], [-1.01, 4.84, 40.42], [-2.71, 3.36, 39.97], [-1.02, 1.58, 38.9], [-2.71, 0.07, 38.36], [-2.71, 2.54, 37.71], [-1.01, 4.07, 37.12], [-2.71, 0.91, 36.17], [-1.02, 2.44, 35.57], [-1.01, 4.9, 34.92], [-2.71, 3.37, 34.32], [-1.01, 1.6, 33.38], [-2.71, 0.08, 32.79], [-2.71, 2.56, 32.14], [-1.03, 4.05, 31.5], [-2.71, 0.93, 30.66], [-1.05, 2.45, 29.88], [-1.12, 0.04, 29.32], [-2.71, 3.43, 28.72], [-6.1, 0.91, 41.46], [-4.4, 2.35, 41.07], [-4.4, 4.84, 40.42], [-6.1, 3.36, 39.97], [-4.4, 1.58, 38.9], [-6.1, 0.07, 38.36], [-6.1, 2.54, 37.71], [-4.4, 4.07, 37.12], [-6.1, 0.91, 36.17], [-4.4, 2.44, 35.57], [-4.4, 4.9, 34.92], [-6.1, 3.37, 34.32], [-4.41, 1.6, 33.38], [-6.1, 0.07, 32.75], [-6.08, 2.55, 32.12], [-4.39, 4.05, 31.5], [-6.05, 0.91, 30.6], [-4.37, 2.45, 29.89], [-4.3, 0.04, 29.33], [-6.0, 3.6, 28.75], [-9.49, 0.91, 41.46], [-7.79, 2.35, 41.07], [-7.79, 4.84, 40.42], [-9.49, 3.36, 39.97], [-7.79, 1.58, 38.9], [-9.49, 0.07, 38.36], [-9.49, 2.54, 37.71], [-7.79, 4.07, 37.12], [-9.49, 0.91, 36.17], [-7.79, 2.44, 35.57], [-7.79, 4.9, 34.92], [-9.49, 3.37, 34.32], [-7.79, 1.59, 33.36], [-9.49, 0.07, 32.72], [-9.49, 2.55, 32.11], [-7.79, 4.03, 31.46], [-9.49, 0.97, 30.52], [-7.63, 2.45, 29.8], [-7.75, 0.01, 29.35], [-9.48, 3.71, 28.55], [-12.87, 0.91, 41.46], [-11.18, 2.35, 41.07], [-11.18, 4.84, 40.42], [-12.88, 3.36, 39.97], [-11.18, 1.58, 38.9], [-12.87, 0.07, 38.36], [-12.87, 2.54, 37.71], [-11.18, 4.07, 37.12], [-12.87, 0.91, 36.17], [-11.18, 2.44, 35.57], [-11.18, 4.9, 34.92], [-12.87, 3.37, 34.32], [-11.18, 1.59, 33.35], [-12.88, 0.07, 32.75], [-12.89, 2.54, 32.12], [-11.18, 4.03, 31.46], [-12.92, 0.91, 30.6], [-11.35, 2.44, 29.79], [-11.22, 0.01, 29.36], [-12.97, 3.6, 28.75]], "relaxed_positions_A": [[-10.84, 4.11, 6.54], [-9.49, 2.54, 7.38], [-10.84, 0.9, 7.99], [-9.49, 3.31, 9.36], [-10.84, 0.01, 10.08], [-9.49, 1.61, 10.81], [-10.84, 4.08, 12.13], [-9.49, 2.46, 12.87], [-10.84, 0.84, 13.6], [-9.49, 3.3, 14.94], [-10.84, 0.0, 15.68], [-9.49, 1.62, 16.41], [-10.84, 4.08, 17.75], [-9.49, 2.46, 18.49], [-10.84, 0.84, 19.22], [-9.49, 3.3, 20.56], [-10.84, 0.0, 21.3], [-9.49, 1.62, 22.03], [-10.86, 4.07, 23.34], [-9.49, 2.47, 24.04], [-10.84, 0.84, 24.79], [-9.49, 3.38, 25.99], [-10.79, 0.02, 26.84], [-9.49, 1.7, 27.36], [-8.13, 4.11, 6.54], [-6.78, 2.54, 7.38], [-8.13, 0.9, 7.99], [-6.78, 3.31, 9.36], [-8.13, 0.01, 10.08], [-6.78, 1.61, 10.81], [-8.13, 4.08, 12.13], [-6.78, 2.46, 12.87], [-8.13, 0.84, 13.6], [-6.78, 3.3, 14.94], [-8.13, 0.0, 15.68], [-6.78, 1.62, 16.41], [-8.13, 4.08, 17.75], [-6.78, 2.46, 18.49], [-8.13, 0.84, 19.22], [-6.78, 3.3, 20.56], [-8.13, 0.0, 21.3], [-6.78, 1.62, 22.03], [-8.12, 4.07, 23.34], [-6.77, 2.45, 24.11], [-8.13, 0.84, 24.79], [-6.83, 3.32, 26.19], [-8.19, 0.02, 26.84], [-6.93, 1.59, 27.71], [-5.42, 4.11, 6.54], [-4.07, 2.54, 7.38], [-5.42, 0.9, 7.99], [-4.07, 3.31, 9.36], [-5.42, 0.01, 10.08], [-4.07, 1.61, 10.81], [-5.42, 4.08, 12.13], [-4.07, 2.46, 12.87], [-5.42, 0.84, 13.6], [-4.07, 3.3, 14.94], [-5.42, 0.0, 15.68], [-4.07, 1.62, 16.41], [-5.42, 4.08, 17.75], [-4.07, 2.46, 18.49], [-5.42, 0.84, 19.22], [-4.07, 3.3, 20.56], [-5.42, 0.0, 21.3], [-4.07, 1.62, 22.03], [-5.42, 4.07, 23.38], [-4.07, 2.45, 24.14], [-5.43, 0.84, 24.87], [-4.1, 3.34, 26.21], [-5.49, 0.0, 26.94], [-4.12, 1.61, 27.72], [-2.71, 4.11, 6.54], [-1.36, 2.54, 7.38], [-2.71, 0.9, 7.99], [-1.36, 3.31, 9.36], [-2.71, 0.01, 10.08], [-1.35, 1.61, 10.81], [-2.71, 4.08, 12.13], [-1.36, 2.46, 12.87], [-2.71, 0.84, 13.6], [-1.36, 3.3, 14.94], [-2.71, 0.0, 15.68], [-1.36, 1.62, 16.41], [-2.71, 4.08, 17.75], [-1.36, 2.46, 18.49], [-2.71, 0.84, 19.22], [-1.36, 3.3, 20.56], [-2.71, 0.0, 21.3], [-1.36, 1.62, 22.03], [-2.71, 4.07, 23.4], [-1.35, 2.45, 24.14], [-2.71, 0.83, 24.89], [-1.32, 3.34, 26.21], [-2.71, 4.91, 26.99], [-1.3, 1.61, 27.72], [-13.55, 4.11, 6.54], [-12.2, 2.54, 7.38], [-13.55, 0.9, 7.99], [-12.2, 3.31, 9.36], [-13.55, 0.01, 10.08], [-12.2, 1.61, 10.81], [0.0, 4.08, 12.13], [-12.2, 2.46, 12.87], [0.0, 0.84, 13.6], [-12.2, 3.3, 14.94], [0.0, 0.0, 15.68], [-12.2, 1.62, 16.41], [0.0, 4.08, 17.75], [-12.2, 2.46, 18.49], [0.0, 0.84, 19.22], [-12.2, 3.3, 20.56], [0.0, 0.0, 21.3], [-12.2, 1.62, 22.03], [-0.0, 4.07, 23.38], [-12.2, 2.45, 24.11], [-13.54, 0.84, 24.86], [-12.15, 3.32, 26.19], [-13.49, 0.0, 26.94], [-12.05, 1.59, 27.71], [-2.71, 0.92, 41.52], [-1.02, 2.36, 41.13], [-1.01, 4.85, 40.48], [-2.71, 3.37, 40.03], [-1.01, 1.59, 38.96], [-2.71, 0.08, 38.42], [-2.71, 2.55, 37.77], [-1.01, 4.08, 37.18], [-2.71, 0.92, 36.23], [-1.01, 2.45, 35.64], [-1.01, 4.91, 34.98], [-2.71, 3.38, 34.39], [-1.01, 1.62, 33.43], [-2.71, 0.09, 32.85], [-2.71, 2.57, 32.19], [-1.02, 4.06, 31.57], [-2.71, 0.94, 30.72], [-1.01, 2.47, 29.95], [-1.17, 0.04, 29.35], [-2.71, 3.39, 28.77], [-6.1, 0.92, 41.52], [-4.4, 2.36, 41.13], [-4.4, 4.85, 40.48], [-6.1, 3.37, 40.03], [-4.4, 1.59, 38.96], [-6.1, 0.08, 38.42], [-6.1, 2.55, 37.77], [-4.4, 4.08, 37.18], [-6.1, 0.92, 36.23], [-4.4, 2.45, 35.64], [-4.4, 4.91, 34.98], [-6.1, 3.38, 34.39], [-4.41, 1.62, 33.43], [-6.09, 0.08, 32.82], [-6.09, 2.54, 32.16], [-4.39, 4.06, 31.57], [-6.05, 0.88, 30.63], [-4.41, 2.47, 29.95], [-4.25, 0.04, 29.36], [-6.01, 3.7, 28.84], [-9.49, 0.92, 41.52], [-7.79, 2.36, 41.13], [-7.79, 4.85, 40.48], [-9.49, 3.37, 40.03], [-7.79, 1.59, 38.96], [-9.49, 0.08, 38.42], [-9.49, 2.55, 37.77], [-7.79, 4.08, 37.18], [-9.49, 0.92, 36.23], [-7.79, 2.45, 35.64], [-7.79, 4.91, 34.98], [-9.49, 3.38, 34.39], [-7.79, 1.61, 33.41], [-9.49, 0.08, 32.81], [-9.48, 2.55, 32.17], [-7.79, 4.04, 31.53], [-9.49, 0.99, 30.59], [-7.59, 2.45, 29.84], [-7.79, 0.01, 29.43], [-9.49, 3.66, 28.64], [-12.87, 0.92, 41.52], [-11.18, 2.36, 41.13], [-11.18, 4.85, 40.48], [-12.88, 3.37, 40.03], [-11.18, 1.59, 38.96], [-12.87, 0.08, 38.42], [-12.87, 2.55, 37.77], [-11.18, 4.08, 37.18], [-12.87, 0.92, 36.23], [-11.18, 2.45, 35.64], [-11.18, 4.91, 34.98], [-12.87, 3.38, 34.39], [-11.18, 1.61, 33.41], [-12.88, 0.08, 32.82], [-12.88, 2.54, 32.16], [-11.18, 4.04, 31.53], [-12.92, 0.88, 30.63], [-11.38, 2.45, 29.84], [-11.18, 0.01, 29.43], [-12.96, 3.7, 28.84]], "largest_force_eV_per_A": 0.021}, "notes_on_the_results": {"warnings": ["Alone, the slab of FeP₂ has states deep in its gap, as a face that isn't fully reconstructed does. Its bare levels, the dipole and the work may therefore be far from a real surface's, and so may the line-up where the crystals hardly bond.", "The Fermi level has reached r²SCAN's own conduction band, whose carriers hold it back, so the barriers are less sure. The edges are read just behind the relaxed atoms."]}, "run_times": ["structure search with the learned potential PET-MAD and D3 (200 atoms): 351 s on 16 vCPUs (AMD EPYC).", "r²SCAN+rVV10 potentials and edges of a bulk crystal in our DFT code (6 atoms): 7 s on 16 vCPUs (AMD EPYC).", "HSE06 band edges of a bulk crystal in our DFT code (6 atoms): 6 s on 16 vCPUs (AMD EPYC).", "r²SCAN+rVV10 relaxation of a slab in our DFT code, 3 runs (80 to 200 atoms): 140 to 657 s each on 16 vCPUs (Intel Xeon).", "r²SCAN+rVV10 single point of a slab in our DFT code (200 atoms): 635 s on 60 vCPUs (Intel Xeon).", "r²SCAN+rVV10 single point of a slab in our DFT code, 2 runs (80 to 120 atoms): 138 to 243 s each on 16 vCPUs (Intel Xeon)."]}